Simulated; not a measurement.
{"material": "Fddd TiGe₂(010) on P-3m1 MgAl₂C₂(0001)", "family": "metals on semiconductors and insulators", "design": {"substrate": "MgAl2C2", "film": "TiGe2", "fit": 1}, "method": "One abrupt interface between two stoichiometric slabs in vacuum, at 0 K, with the film strained to the substrate. Indices are on the axes of each space group's standard setting. Each crystal was relaxed beforehand in r²SCAN+rVV10 in VASP. The learned potential PET-MAD ranked its faces and endings, and with D3 chose the arrangement, and but for magnetic metals and some other magnets set the film's thinning and inner displacements and each slab's far face, which DFT holds as they are. r²SCAN+rVV10 in our DFT code (PAW, 480 eV, dipole correction) relaxed up to 6 Å on each side of the interface, and the same atoms of each slab alone, for up to three pairs of endings. The values are those of the pair with the highest work of separation less the cost of its two cuts, which is the potential's less what the bare slabs gain in DFT. Band edges are those of the unstrained bulk crystals in HSE06, plus any spin–orbit shift from r²SCAN in VASP, lined up by the atoms' potentials in each slab's middle, and followed to the interface along any field there.", "check_against_measurements": {"summary": "The barriers were compared with published measurements on 249 pairs, whatever face was measured and with a pair's two barriers related by its measured gap, and were 0.45 eV off for electrons and 0.53 for holes (root mean square), with the largest misses on wide gaps. Their differences between two substrates under one metal beat predicting none, though for electrons only narrowly without the gaps of over 5 eV, but those between two metals on one substrate didn't: they were 0.44 eV off against 0.38, though 70% of those measured at 0.2 eV or more had the right sign. The works were compared with those of 62 pairs, mostly from liquid drops on ceramics or glass and then raised by 28% (the median by which the solid metals' calculated surface energies exceed their liquids' measured surface tensions), and were 0.76 J/m² too high on average, most of all on nitrides, SiC and diamond, and their differences were worse than predicting none (1.04 against 0.54 J/m²). The dipole is unchecked. Where two metals' barriers were calculated to differ by 0.65 eV or more, the measured difference was typically a third of that, so a ranking of metals is the calculation's, and may not hold in real contacts. The 25 electron barriers that were calculated at 0.6 eV or less, with 1.5 eV or more for holes, were 0.5 eV too low on average. About a fifth of the library was added after this comparison: most of its magnets, ordered alloys and semimetals, every crystal of over 24 atoms, and those with Pr, Nd or a noble gas. Eleven electron barriers with those metals, seven of them Cr's, were then 0.77 eV off, or 0.43 without Cr on BN, which was 2.2 eV too low. Three more were stopped unfinished.", "properties": {"electron barrier": {"bar": "missed, with an error in a change of substrate of 0.63 eV, against a bar of 0.40 and 1.31 for predicting no change", "least_change_taken_as_resolved": "0.65 eV"}, "hole barrier": {"bar": "missed, with an error in a change of substrate of 0.80 eV, against a bar of 0.40 and 1.71 for predicting no change", "least_change_taken_as_resolved": "0.8 eV"}}, "failed": {"a barrier's change between two metals on one substrate": "an error of 0.44 eV, against a bar of 0.40 and 0.38 for predicting no change", "work of separation": "an error in a change of 1.04 J/m², against a bar of 0.45 and 0.54 for predicting no change"}}, "known_limit": "Against measurements of liquid metals on crystals with a gap, this method's works of separation did worse than predicting no change. They are those of ideal, clean faces, and can be many times the measured ones, above all on diamond, SiC and nitrides.", "warnings": ["Nothing tests how far the two crystals would react in time, or whether this interface could be grown. Other faces, endings or oxygen contents can give very different values."], "substrate": {"formula": "MgAl2C2", "space_group": "P-3m1", "lattice_lengths_A": [3.366, 3.366, 5.76], "face": "(0001)", "cells_in_the_ending": 1, "outer_planes_before_relaxing": "Al, C at 0.5 Å, Mg at 2.0 Å", "on_the_relaxed_bare_face": "each element's outermost atom lies at a depth of 0.0 Å for Al, 0.4 Å for C and 2.0 Å for Mg", "hse06_gap_eV": 2.53, "r2scan_rvv10_gap_without_spin_orbit_coupling_eV": 2.13, "spin_orbit_coupling_included": false, "bare_ionisation_energy_eV": 4.26, "bare_electron_affinity_eV": 1.74}, "film": {"formula": "TiGe2", "space_group": "Fddd", "lattice_lengths_A": [5.016, 8.589, 8.74], "face": "(010)", "cells_in_the_ending": 1, "outer_planes_before_relaxing": "Ge, Ti at 0.7 Å, Ge at 1.4 Å, Ge at 2.1 Å", "on_the_relaxed_bare_face": "each element's outermost atom lies at a depth of 0.0 Å for Ge and 0.7 Å for Ti", "note": "The lattice lengths are the unstrained crystal's, and the bare levels the strained film's.", "bare_work_function_eV": 4.67}, "fit": "4 cells of TiGe₂(010) on 9 of MgAl₂C₂(0001), with [10-1] along [11-20], in 88.3 Å² and 252 atoms; the film is strained by +0.7% and +0.1% in the plane and +0.1% along its normal", "values": {"electron_barrier_eV": 1.72, "hole_barrier_eV": 0.81, "work_of_separation_J_per_m2": 1.01, "shortest_distance_across_A": 2.06, "interface_dipole_eV": 1.22}, "standard_errors": {}, "definitions": {"electron_barrier_eV": "The substrate's conduction edge less the Fermi level.", "hole_barrier_eV": "The Fermi level less the substrate's valence edge.", "work_of_separation_J_per_m2": "The energy to part the interface into two relaxed slabs, with the film still strained.", "shortest_distance_across_A": "The shortest distance between an atom of the substrate and one of the film.", "interface_dipole_eV": "How far joining raises the film's levels against the substrate's, from where a common vacuum level puts them."}, "search": ["the learned potential PET-MAD, with D3's dispersion, relaxed 32 placings, and has a work of separation of 1.21 J/m² for this one", "MgAl₂C₂ ends, before relaxing and in one cell of its face, in Al, C at 0.5 Å, Mg at 2.0 Å", "TiGe₂ ends, before relaxing and in one cell of its face, in Ge, Ti at 0.7 Å, Ge at 1.4 Å, Ge at 2.1 Å"], "other_endings": [], "bonding": "shortest distance across 2.06 Å (Ti–C, the film's atom first); contacts within 1.17 times their covalent radii and 0.7 Å of both atoms' shortest: Ti–C 1.1 per nm² at 2.06 Å, Ge–C 1.1 per nm² at 2.21 Å, Ge–Al 5.7 per nm² at 2.47–2.65 Å, Ti–Al 3.4 per nm² at 2.74–2.99 Å", "structure": {"cell_A": [[10.099, 0.0, 0.0], [-5.049, 8.746, 0.0], [0.0, 0.0, 50.4]], "symbols": "Al C Mg C Al Al C Mg C Al Al C Mg C Al Al C Mg C Al Al C Mg C Al Al C Mg C Al Al C Mg C Al Al C Mg C Al Al C Mg C Al Al C Mg C Al Al C Mg C Al Al C Mg C Al Al C Mg C Al Al C Mg C Al Al C Mg C Al Al C Mg C Al Al C Mg C Al Al C Mg C Al Al C Mg C Al Al C Mg C Al Al C Mg C Al Al C Mg C Al Al C Mg C Al Al C Mg C Al Al C Mg C Al Al C Mg C Al Al C Mg C Al Al C Mg C Al Al C Mg C Al Al C Mg C Al Al C Mg C Al Al C Mg C Al Al C Mg C Al Al C Mg C Al Al C Mg C Al Al C Mg C Al Ge Ti Ge Ge Ti Ge Ge Ti Ge Ge Ti Ge Ge Ti Ge Ge Ti Ge Ge Ti Ge Ge Ti Ge Ge Ti Ge Ge Ti Ge Ge Ti Ge Ge Ti Ge Ge Ti Ge Ge Ti Ge Ge Ti Ge Ge Ti Ge Ge Ti Ge Ge Ti Ge Ge Ti Ge Ge Ti Ge Ge Ti Ge Ge Ti Ge Ge Ti Ge Ge Ti Ge", "substrate_atoms": 180, "positions_from_the_learned_potential_A": [[1.68, 0.98, 7.61], [-0.0, 1.95, 8.04], [0.0, 0.0, 9.62], [1.68, 0.97, 11.18], [-0.0, 1.94, 11.64], [1.68, 0.97, 13.37], [0.0, 1.94, 13.84], [0.0, 0.0, 15.39], [1.68, 0.97, 16.94], [0.0, 1.94, 17.41], [1.68, 0.97, 19.13], [0.0, 1.94, 19.6], [0.0, 0.0, 21.15], [1.68, 0.97, 22.7], [0.0, 1.94, 23.17], [1.69, 0.97, 24.91], [-0.0, 1.95, 25.34], [-5.01, 8.72, 26.87], [1.69, 0.98, 28.23], [0.09, 1.93, 28.87], [-0.0, 3.89, 7.61], [-1.68, 4.86, 8.04], [-1.68, 2.92, 9.62], [0.0, 3.89, 11.18], [-1.68, 4.86, 11.64], [0.0, 3.89, 13.37], [-1.68, 4.86, 13.84], [8.42, 2.92, 15.39], [0.0, 3.89, 16.94], [-1.68, 4.86, 17.41], [0.0, 3.89, 19.13], [-1.68, 4.86, 19.6], [8.42, 2.92, 21.15], [0.0, 3.89, 22.7], [-1.68, 4.86, 23.17], [-0.0, 3.9, 24.93], [-1.68, 4.87, 25.37], [8.38, 2.97, 26.98], [-0.05, 3.9, 28.62], [-1.78, 4.85, 29.12], [-1.68, 6.81, 7.61], [-3.37, 7.78, 8.04], [-3.37, 5.83, 9.62], [-1.68, 6.8, 11.18], [-3.37, 7.77, 11.64], [-1.68, 6.8, 13.37], [-3.37, 7.77, 13.84], [6.73, 5.83, 15.39], [-1.68, 6.8, 16.94], [-3.37, 7.77, 17.41], [-1.68, 6.8, 19.13], [-3.37, 7.77, 19.6], [6.73, 5.83, 21.15], [-1.68, 6.8, 22.7], [-3.37, 7.77, 23.17], [-1.68, 6.8, 24.92], [-3.36, 7.77, 25.32], [6.71, 5.83, 26.96], [-1.74, 6.83, 28.72], [-3.48, 7.84, 28.98], [5.05, 0.98, 7.61], [3.37, 1.95, 8.04], [3.37, 0.0, 9.62], [5.05, 0.97, 11.18], [3.37, 1.94, 11.64], [5.05, 0.97, 13.37], [3.37, 1.94, 13.84], [3.37, -0.0, 15.39], [5.05, 0.97, 16.94], [3.37, 1.94, 17.41], [5.05, 0.97, 19.13], [3.37, 1.94, 19.6], [3.37, -0.0, 21.15], [5.05, 0.97, 22.7], [3.37, 1.94, 23.17], [5.05, 0.97, 24.92], [3.37, 1.95, 25.32], [-1.69, 8.74, 26.98], [5.05, 0.97, 28.49], [3.33, 1.95, 28.92], [3.37, 3.89, 7.61], [1.68, 4.86, 8.04], [1.68, 2.92, 9.62], [3.37, 3.89, 11.18], [1.68, 4.86, 11.64], [3.37, 3.89, 13.37], [1.68, 4.86, 13.84], [1.68, 2.92, 15.39], [3.37, 3.89, 16.94], [1.68, 4.86, 17.41], [3.37, 3.89, 19.13], [1.68, 4.86, 19.6], [1.68, 2.92, 21.15], [3.37, 3.89, 22.7], [1.68, 4.86, 23.17], [3.37, 3.89, 24.89], [1.69, 4.86, 25.38], [1.75, 2.89, 26.87], [3.37, 3.88, 28.39], [1.72, 4.84, 28.98], [1.68, 6.81, 7.61], [-0.0, 7.78, 8.04], [0.0, 5.83, 9.62], [1.68, 6.8, 11.18], [-0.0, 7.77, 11.64], [1.68, 6.8, 13.37], [0.0, 7.77, 13.84], [0.0, 5.83, 15.39], [1.68, 6.8, 16.94], [0.0, 7.77, 17.41], [1.68, 6.8, 19.13], [0.0, 7.77, 19.6], [0.0, 5.83, 21.15], [1.68, 6.8, 22.7], [0.0, 7.77, 23.17], [1.67, 6.8, 24.94], [-0.01, 7.77, 25.4], [-0.05, 5.87, 27.07], [1.66, 6.83, 28.56], [-0.02, 7.8, 29.19], [8.41, 0.98, 7.61], [6.73, 1.95, 8.04], [6.73, 0.0, 9.62], [8.42, 0.97, 11.18], [6.73, 1.94, 11.64], [8.42, 0.97, 13.37], [6.73, 1.94, 13.84], [6.73, -0.0, 15.39], [8.42, 0.97, 16.94], [6.73, 1.94, 17.41], [8.42, 0.97, 19.13], [6.73, 1.94, 19.6], [6.73, -0.0, 21.15], [8.42, 0.97, 22.7], [6.73, 1.94, 23.17], [8.4, 0.98, 24.92], [6.73, 1.95, 25.34], [1.62, 8.74, 27.03], [8.4, 0.98, 28.43], [6.68, 2.02, 28.99], [6.73, 3.89, 7.61], [5.05, 4.86, 8.04], [5.05, 2.92, 9.62], [6.73, 3.89, 11.18], [5.05, 4.86, 11.64], [6.73, 3.89, 13.37], [5.05, 4.86, 13.84], [5.05, 2.92, 15.39], [6.73, 3.89, 16.94], [5.05, 4.86, 17.41], [6.73, 3.89, 19.13], [5.05, 4.86, 19.6], [5.05, 2.92, 21.15], [6.73, 3.89, 22.7], [5.05, 4.86, 23.17], [6.74, 3.89, 24.92], [5.05, 4.85, 25.31], [5.05, 2.93, 26.92], [6.73, 3.89, 28.33], [5.04, 4.86, 28.91], [5.05, 6.81, 7.61], [3.37, 7.78, 8.04], [3.37, 5.83, 9.62], [5.05, 6.8, 11.18], [3.37, 7.77, 11.64], [5.05, 6.8, 13.37], [3.37, 7.77, 13.84], [3.37, 5.83, 15.39], [5.05, 6.8, 16.94], [3.37, 7.77, 17.41], [5.05, 6.8, 19.13], [3.37, 7.77, 19.6], [3.37, 5.83, 21.15], [5.05, 6.8, 22.7], [3.37, 7.77, 23.17], [5.05, 6.8, 24.9], [3.37, 7.77, 25.33], [3.41, 5.8, 26.89], [5.05, 6.79, 28.25], [3.42, 7.7, 28.89], [-2.63, 7.33, 42.79], [8.72, 0.78, 42.08], [1.15, 0.77, 41.6], [4.93, 7.34, 40.98], [-2.64, 7.34, 40.04], [8.72, 0.78, 39.36], [1.14, 0.78, 38.72], [4.93, 7.34, 38.0], [-2.64, 7.34, 37.27], [8.72, 0.78, 36.54], [1.14, 0.77, 35.81], [4.94, 7.35, 35.12], [-2.66, 7.33, 34.34], [8.71, 0.79, 33.63], [-1.35, 5.12, 32.87], [4.96, 7.56, 31.67], [-2.56, 7.18, 31.56], [8.61, 0.94, 30.59], [2.42, 7.33, 42.79], [3.67, 0.78, 42.08], [6.2, 0.77, 41.6], [-0.12, 7.34, 40.98], [2.4, 7.34, 40.04], [3.67, 0.78, 39.36], [6.19, 0.78, 38.72], [-0.12, 7.34, 38.0], [2.41, 7.34, 37.27], [3.67, 0.78, 36.54], [6.2, 0.79, 35.82], [-0.12, 7.35, 35.11], [2.43, 7.37, 34.38], [3.68, 0.78, 33.79], [3.72, 5.31, 32.89], [-0.09, 7.45, 32.11], [2.41, 7.45, 31.62], [3.26, 0.81, 31.18], [-0.1, 2.96, 42.79], [6.2, 5.15, 42.08], [-1.38, 5.15, 41.6], [7.46, 2.96, 40.98], [-0.12, 2.97, 40.04], [6.19, 5.15, 39.36], [-1.38, 5.15, 38.72], [7.46, 2.97, 38.0], [-0.12, 2.97, 37.27], [6.19, 5.16, 36.54], [-1.38, 5.14, 35.78], [7.44, 2.95, 35.12], [-0.18, 2.95, 34.39], [6.21, 5.12, 33.82], [1.13, 0.73, 32.94], [7.41, 2.88, 31.91], [-0.11, 3.06, 31.58], [6.03, 5.14, 31.21], [4.95, 2.96, 42.79], [1.15, 5.15, 42.08], [3.67, 5.15, 41.6], [2.41, 2.96, 40.98], [4.93, 2.97, 40.04], [1.14, 5.15, 39.36], [3.67, 5.15, 38.72], [2.41, 2.97, 38.0], [4.93, 2.97, 37.27], [1.14, 5.16, 36.54], [3.68, 5.17, 35.77], [2.39, 2.97, 35.14], [4.93, 2.97, 34.41], [1.13, 5.17, 33.89], [6.18, 0.82, 32.97], [2.37, 2.99, 32.47], [4.81, 2.92, 31.65], [1.4, 5.15, 31.39]], "relaxed_positions_A": [[1.68, 0.98, 7.61], [-0.0, 1.95, 8.04], [0.0, 0.0, 9.62], [1.68, 0.97, 11.18], [-0.0, 1.94, 11.64], [1.68, 0.97, 13.37], [0.0, 1.94, 13.84], [0.0, 0.0, 15.39], [1.68, 0.97, 16.94], [0.0, 1.94, 17.41], [1.68, 0.97, 19.13], [0.0, 1.94, 19.6], [0.0, 0.0, 21.15], [1.68, 0.97, 22.7], [0.0, 1.94, 23.17], [1.68, 0.97, 24.89], [-0.01, 1.94, 25.34], [-5.01, 8.71, 26.85], [1.67, 0.97, 28.29], [0.05, 1.94, 28.89], [-0.0, 3.89, 7.61], [-1.68, 4.86, 8.04], [-1.68, 2.92, 9.62], [0.0, 3.89, 11.18], [-1.68, 4.86, 11.64], [0.0, 3.89, 13.37], [-1.68, 4.86, 13.84], [8.42, 2.92, 15.39], [0.0, 3.89, 16.94], [-1.68, 4.86, 17.41], [0.0, 3.89, 19.13], [-1.68, 4.86, 19.6], [8.42, 2.92, 21.15], [0.0, 3.89, 22.7], [-1.68, 4.86, 23.17], [-0.01, 3.88, 24.9], [-1.68, 4.86, 25.39], [8.38, 2.99, 26.95], [-0.06, 3.91, 28.55], [-1.78, 4.78, 29.15], [-1.68, 6.81, 7.61], [-3.37, 7.78, 8.04], [-3.37, 5.83, 9.62], [-1.68, 6.8, 11.18], [-3.37, 7.77, 11.64], [-1.68, 6.8, 13.37], [-3.37, 7.77, 13.84], [6.73, 5.83, 15.39], [-1.68, 6.8, 16.94], [-3.37, 7.77, 17.41], [-1.68, 6.8, 19.13], [-3.37, 7.77, 19.6], [6.73, 5.83, 21.15], [-1.68, 6.8, 22.7], [-3.37, 7.77, 23.17], [-1.69, 6.8, 24.93], [-3.37, 7.77, 25.35], [6.59, 5.76, 26.91], [-1.84, 6.81, 29.32], [-3.59, 7.87, 29.03], [5.05, 0.98, 7.61], [3.37, 1.95, 8.04], [3.37, 0.0, 9.62], [5.05, 0.97, 11.18], [3.37, 1.94, 11.64], [5.05, 0.97, 13.37], [3.37, 1.94, 13.84], [3.37, 0.0, 15.39], [5.05, 0.97, 16.94], [3.37, 1.94, 17.41], [5.05, 0.97, 19.13], [3.37, 1.94, 19.6], [3.37, 0.0, 21.15], [5.05, 0.97, 22.7], [3.37, 1.94, 23.17], [5.05, 0.98, 24.9], [3.37, 1.94, 25.34], [-1.71, 8.87, 26.93], [5.02, 0.96, 28.5], [3.31, 1.95, 28.99], [3.37, 3.89, 7.61], [1.68, 4.86, 8.04], [1.68, 2.92, 9.62], [3.37, 3.89, 11.18], [1.68, 4.86, 11.64], [3.37, 3.89, 13.37], [1.68, 4.86, 13.84], [1.68, 2.92, 15.39], [3.37, 3.89, 16.94], [1.68, 4.86, 17.41], [3.37, 3.89, 19.13], [1.68, 4.86, 19.6], [1.68, 2.92, 21.15], [3.37, 3.89, 22.7], [1.68, 4.86, 23.17], [3.37, 3.88, 24.89], [1.68, 4.86, 25.38], [1.72, 2.89, 26.91], [3.35, 3.88, 28.43], [1.69, 4.84, 29.02], [1.68, 6.81, 7.61], [-0.0, 7.78, 8.04], [0.0, 5.83, 9.62], [1.68, 6.8, 11.18], [-0.0, 7.77, 11.64], [1.68, 6.8, 13.37], [0.0, 7.77, 13.84], [0.0, 5.83, 15.39], [1.68, 6.8, 16.94], [0.0, 7.77, 17.41], [1.68, 6.8, 19.13], [0.0, 7.77, 19.6], [0.0, 5.83, 21.15], [1.68, 6.8, 22.7], [0.0, 7.77, 23.17], [1.69, 6.81, 24.91], [-0.01, 7.77, 25.41], [0.09, 5.78, 26.95], [1.61, 6.82, 28.52], [-0.0, 7.81, 29.29], [8.41, 0.98, 7.61], [6.73, 1.95, 8.04], [6.73, 0.0, 9.62], [8.42, 0.97, 11.18], [6.73, 1.94, 11.64], [8.42, 0.97, 13.37], [6.73, 1.94, 13.84], [6.73, 0.0, 15.39], [8.42, 0.97, 16.94], [6.73, 1.94, 17.41], [8.42, 0.97, 19.13], [6.73, 1.94, 19.6], [6.73, 0.0, 21.15], [8.42, 0.97, 22.7], [6.73, 1.94, 23.17], [8.4, 0.97, 24.92], [6.72, 1.94, 25.35], [1.56, 8.71, 27.0], [8.38, 0.98, 28.49], [6.67, 2.0, 28.95], [6.73, 3.89, 7.61], [5.05, 4.86, 8.04], [5.05, 2.92, 9.62], [6.73, 3.89, 11.18], [5.05, 4.86, 11.64], [6.73, 3.89, 13.37], [5.05, 4.86, 13.84], [5.05, 2.92, 15.39], [6.73, 3.89, 16.94], [5.05, 4.86, 17.41], [6.73, 3.89, 19.13], [5.05, 4.86, 19.6], [5.05, 2.92, 21.15], [6.73, 3.89, 22.7], [5.05, 4.86, 23.17], [6.73, 3.88, 24.9], [5.04, 4.86, 25.32], [5.02, 2.94, 26.94], [6.71, 3.89, 28.34], [5.02, 4.86, 28.98], [5.05, 6.81, 7.61], [3.37, 7.78, 8.04], [3.37, 5.83, 9.62], [5.05, 6.8, 11.18], [3.37, 7.77, 11.64], [5.05, 6.8, 13.37], [3.37, 7.77, 13.84], [3.37, 5.83, 15.39], [5.05, 6.8, 16.94], [3.37, 7.77, 17.41], [5.05, 6.8, 19.13], [3.37, 7.77, 19.6], [3.37, 5.83, 21.15], [5.05, 6.8, 22.7], [3.37, 7.77, 23.17], [5.04, 6.8, 24.89], [3.36, 7.78, 25.34], [3.4, 5.78, 26.9], [5.01, 6.79, 28.27], [3.36, 7.7, 28.87], [-2.5, 7.3, 42.9], [8.85, 0.75, 42.19], [1.28, 0.74, 41.71], [5.06, 7.3, 41.09], [-2.52, 7.3, 40.15], [8.84, 0.74, 39.47], [1.27, 0.75, 38.83], [5.06, 7.31, 38.11], [-2.51, 7.3, 37.38], [8.85, 0.75, 36.64], [1.27, 0.75, 35.85], [5.08, 7.31, 35.21], [-2.54, 7.3, 34.43], [8.86, 0.74, 33.71], [-1.21, 5.12, 32.89], [5.12, 7.66, 31.79], [-2.31, 7.05, 31.32], [8.61, 0.89, 30.68], [2.55, 7.3, 42.9], [3.8, 0.75, 42.19], [6.33, 0.74, 41.71], [0.01, 7.3, 41.09], [2.53, 7.3, 40.15], [3.79, 0.74, 39.47], [6.32, 0.75, 38.83], [0.01, 7.31, 38.11], [2.54, 7.3, 37.38], [3.8, 0.75, 36.64], [6.31, 0.75, 35.87], [0.01, 7.31, 35.21], [2.56, 7.34, 34.51], [3.82, 0.73, 33.88], [3.87, 5.29, 33.0], [0.04, 7.47, 32.24], [2.56, 7.37, 31.73], [3.31, 0.82, 31.31], [0.02, 2.92, 42.9], [6.33, 5.12, 42.19], [-1.25, 5.11, 41.71], [7.59, 2.93, 41.09], [0.01, 2.93, 40.15], [6.32, 5.12, 39.47], [-1.25, 5.12, 38.83], [7.59, 2.93, 38.11], [0.01, 2.93, 37.38], [6.32, 5.12, 36.64], [-1.25, 5.11, 35.81], [7.57, 2.92, 35.23], [-0.04, 2.93, 34.49], [6.37, 5.07, 33.91], [1.26, 0.82, 33.06], [7.54, 2.93, 32.12], [0.0, 2.96, 31.67], [5.94, 5.15, 31.34], [5.07, 2.92, 42.9], [1.28, 5.12, 42.19], [3.8, 5.11, 41.71], [2.54, 2.93, 41.09], [5.06, 2.93, 40.15], [1.27, 5.12, 39.47], [3.8, 5.12, 38.83], [2.54, 2.93, 38.11], [5.06, 2.93, 37.38], [1.27, 5.12, 36.64], [3.81, 5.13, 35.83], [2.52, 2.93, 35.21], [5.05, 2.94, 34.5], [1.29, 5.13, 33.96], [6.34, 0.79, 33.04], [2.5, 3.08, 32.45], [4.94, 2.83, 31.75], [1.29, 5.16, 31.43]], "largest_force_eV_per_A": 0.064}, "run_times": ["structure search with the learned potential PET-MAD and D3 (252 atoms): 533 s on 16 vCPUs (AMD EPYC).", "r²SCAN+rVV10 potentials and edges of a bulk crystal in our DFT code (5 atoms): 4 s on 16 vCPUs (AMD EPYC).", "HSE06 band edges of a bulk crystal in our DFT code (5 atoms): 6 s on 16 vCPUs (AMD EPYC).", "r²SCAN+rVV10 relaxation of a slab in our DFT code, 3 runs (72 to 252 atoms): 89 to 1,201 s each on 16 vCPUs (AMD EPYC, Intel Xeon).", "r²SCAN+rVV10 single point of a slab in our DFT code (252 atoms): 334 s on 60 vCPUs (Intel Xeon).", "r²SCAN+rVV10 single point of a slab in our DFT code, 2 runs (72 to 180 atoms): 110 to 139 s each on 16 vCPUs (AMD EPYC, Intel Xeon)."]}